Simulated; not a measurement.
{"formula": "Rb2GaTe3O12", "space_group": "R-3m", "property": "magnetic ground state among collinear orders", "method": {"name": "r²SCAN", "program": "dft", "known_error": "On oxides and halides that come out as metals without a U in our tests, it told rightly whether a magnet has a net moment or is an antiferromagnet in 25 of 44, and gave moments to 32 of 38 that have no magnetic order. Its competing phases and elements may have used any of our builds. Put on one zero, their energies agreed within 0.13 meV per atom in nine of ten, but about one magnetic run in fifty ended in another state."}, "notes": ["The moments are spins alone, and a site's is that within a sphere whose radius is about 0.4 of its atom's shortest bond.", "A label such as O1 counts that element's sites, in the structure's order.", "The values with spin–orbit coupling rest on a further run, with no atom moved and the spins started along c. All the others leave it out.", "Without a U, r²SCAN can turn an insulating oxide or halide with moments into a metal.", "r²SCAN can give a metal moments that are too large, or that the real one lacks, and can choose the wrong order."], "caution": "Some of these results are doubtful; see the notes after them.", "structure": {"cell": {"a": 7.223, "c": 17.12}, "sites": [["Rb", "6c", 0, 0, 0.371], ["Ga", "3a", 0, 0, 0], ["Te", "9d", 0.5, 0, 0.5], ["O", "18h", 0.1331, 0.8669, 0.9396], ["O", "18h", 0.1314, 0.8686, 0.191]], "relaxed_in": "r²SCAN", "starting_structure": "a guess, made by putting other elements into another crystal's structure, and relaxing or resizing it with learned potentials"}, "values": {"magnetic_order": "ferromagnetic", "kind_of_order_is_decided_in_this_method": true, "net_moment_μB_per_formula_unit": 1.0, "magnetisation_T": 0.045, "site_moments_μB": {"O1": 0.12, "O2": 0.04}, "spin_polarisation_at_fermi_level_percent": -100, "whole_band_gap_of_the_insulating_spin_eV": 2.15, "with_spin_orbit": {"net_spin_moment_μB_per_formula_unit": 1.0}, "without_it_on_the_same_k_points": {"net_spin_moment_μB_per_formula_unit": 1.0}, "list_of_orders": [{"order": "parallel spins", "energy_meV_per_magnetic_atom": 0}, {"order": "no moments", "energy_meV_per_magnetic_atom": 10.2}]}, "ground_state": {"method": "r²SCAN", "program": "dft", "energy_above_hull_meV_per_atom": 11}, "notes_on_the_results": {"notes": ["By their coarse meshes of k-points, the list's energies can be several meV off.", "The polarisation is averaged over about 0.1 eV, and is negative since it favours the minority spin.", "This is the lowest state found from seven collinear starts. The list's distances and energies, per magnetic atom, are from rougher runs with fewer k-points, on the structure relaxed from parallel spins. With the two compared states relaxed and with the full k-points, the best other state lies 10.0 meV per magnetic atom higher. The atoms that count as magnetic here are half of the O.", "The ground state's Fermi level lies about 0.2 eV below a gap of about 1.7 eV, with 1 hole between them for every 18 atoms. It is a half-metal, with its gap in the majority spin."]}}